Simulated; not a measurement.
{"formula": "Ag3PS3", "space_group": "P2_1/c", "property": "orbital make-up of the electronic states", "method": {"name": "r²SCAN, with Löwdin's projections of the states", "program": "our DFT code", "known_error": "In our tests on 61 crystals, our DFT code and VASP agreed within 0.05 eV on a centre and 1 point on a share nine times in ten, but another choice of orbitals often changes a share by 10 to 60% of itself, and typically moves a centre by 0.1 eV, or by 0.3 for an early metal's d and 0.7 for a metal's p."}, "notes": ["Our DFT code projects the states on free atoms' orbitals, made orthogonal by Löwdin's method, and our own script averages over energy, so counts and shares are approximate.", "A shell's centre is the mean energy of the middle 80% of its filled states, over all its element's atoms, and its marks are the means around their 10% and 90% points. Its count includes its share of the bonds, so a formally empty shell has one too.", "Energies are from the valence-band top, and states are counted down to −12 eV, or −17 for P 3p and S 3p. A shell may have gaps between its marks, so its centre is a mean and needn't be a level. Weight in a distant band can pull a mark far out, and the centre too.", "The shares of the highest filled and the lowest empty state are means over any states that are degenerate with them. Those within 0.3 eV can differ, since a flatter band nearby can outweigh that state.", "The remaining notes are on the crystal's structure and ground state.", "r²SCAN puts Cu's and Ag's filled d levels too high, so such a compound's gap is typically 0.6 to 1.1 eV too narrow, and can close."], "caution": "Some of these results are doubtful; see the notes after them.", "values": {"filled_shells": {"Ag 4d": {"electrons_per_atom": 9.8, "centre_eV": -3.55, "lower_mark_eV": -4.9, "upper_mark_eV": -2.0}, "P 3p": {"electrons_per_atom": 2.9, "centre_eV": null, "lower_mark_eV": null, "upper_mark_eV": -0.8}, "S 3p": {"electrons_per_atom": 4.7, "centre_eV": -3.2, "lower_mark_eV": -6.4, "upper_mark_eV": -0.5}}, "shares_within_0.3_eV_of_the_valence_band_top_percent": {"S 3p": 61, "Ag 4d": 24, "P 3p": 6, "the rest": 9}, "shares_within_0.3_eV_of_the_conduction_band_bottom_percent": {"S 3p": 31, "P 3p": 10, "Ag 4d": 6, "the rest": 54}, "shares_of_the_highest_filled_state_percent": {"S 3p": 70, "Ag 4d": 25, "P 3p": 1, "the rest": 4}, "shares_of_the_lowest_empty_state_percent": {"S 3p": 33, "P 3p": 7, "Ag 4d": 6, "the rest": 54}}, "structure": {"cell": {"a": 6.429, "b": 16.624, "c": 6.178, "beta": 116.25}, "sites": [["Ag", "4e", 0.0755, 0.2464, 0.2943], ["Ag", "4e", 0.158, 0.0965, 0.6142], ["Ag", "4e", 0.3475, 0.6895, 0.1157], ["P", "4e", 0.2113, 0.5754, 0.5701], ["S", "4e", 0.1131, 0.1374, 0.0475], ["S", "4e", 0.235, 0.5609, 0.2397], ["S", "4e", 0.4566, 0.6672, 0.7606]], "relaxed_in": "r²SCAN", "starting_structure": "a guess, made by putting other elements into another crystal's structure, and relaxing or resizing it with learned potentials"}, "ground_state": {"method": "r²SCAN", "program": "our DFT code", "energy_above_hull_meV_per_atom": 59, "magnetic_order": "none"}, "notes_on_the_results": {"notes": ["Part of P 3p lies far down, among the s bands, which pull its lower mark down to −13.3 eV, and can pull its centre too, which comes out at −4.89 eV, so neither is given as a value.", "The rest of the states lies in shells that aren't named, such as most elements' outer s, or in no orbital, as between the atoms. At the conduction-band bottom it is so large that the named shells are a poor description. Most metals' empty p shells aren't projected on, so their neighbours' counts and shares take in part of that weight.", "The remaining notes are on the crystal's structure and ground state.", "Another structure of this formula, one built by analogy with a form of Ag₃AsS₃, in space group C2/c, lies 28 meV per atom below the crystal."]}, "run_times": {"this_property": ["Our DFT code, r²SCAN single point with density of states (28 atoms, 75 k-points, 400-point k-mesh for the density of states): 2.9 min on 16 vCPUs (Intel Xeon)."]}}